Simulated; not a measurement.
{"series": "Wet etching by water, helped by F⁻, with 3 further water molecules: Si(OH)₃ bound to N", "what_changes": "the group that leaves", "about": "These values are gathered from the members' own records, and the series may have further members that aren't given here. A pair of members is compared in the methods that have both. The methods disagree on it if two put it in opposite orders, each by more than any stated margin, and it's otherwise too close to tell if one is within that margin. Signs are counted likewise. A percentage is null where the mean size is within the margin. Agreement between methods doesn't show that they're right.", "quantities": [{"quantity": "the free-energy barrier at 25 °C, in kJ/mol, as the largest rise from the separate reactants, their complex or an intermediate", "methods_and_checks": ["Each cluster is a free molecule, whose name gives the bond that breaks after a dash, or as atoms 1 and 2 of its SMILES, and one step's rate isn't a film's etch rate. The functionals' values are def2-TZVPD single points by PySCF 2.15.1, in SMD water unless another continuum is named, on B3LYP-D4's structures, which a learned potential proposed, and with B3LYP-D4's vibrations. Any CCSD(T) is Psi4 1.11's DLPNO, with MP2's correction to the basis limit and ωB97M-V's solvation. The separate reactants are the cluster alone, and the etchant with its waters, each at 1 mol/L but for water, which is pure. Every method's barrier is along the path whose top is the lowest found by ωB97M-V, though it may start from a minimum beside that path, and every method's highest free energy is on that same path, which needn't be the lowest by the other methods. These calculations missed their check against measurements. ωB97M-V's barriers are 13 kJ/mol (17%) off on average for molecules in water, and order 49 of 53 clearly different pairs rightly, but its differences are about as far off as the measured ones are large. Against films' etch rates it's 27 kJ/mol (30%) off for Si, Ge and their compounds, and 44 (54%) too low for metals' oxides. It orders only 24 of 35 clear pairs of films rightly, and wrongly makes nitride faster than silica in dilute HF, and Ge slower than Si in H₂O₂.", "Water's own path also runs in such a bath, so a barrier above water's doesn't mean that this etchant slows the step."], "members": [{"member": "Si(OH)₃–NH₂", "note": "Associative. Its record lists a doubt.", "ωB97M-V": 75.8, "CCSD(T)": 79.9, "ωB97M-V in C-PCM": 69.6}, {"member": "Si(OH)₃–NHSiH₃", "note": "Direct.", "ωB97M-V": 92.5, "PBE0-D3(BJ)": 91.6, "r²SCAN-D4": 82.5, "LC-ωPBE-D3(BJ)": 98.2, "ωB97M-V in C-PCM": 89.0}, {"member": "Si(OH)₃–N(SiH₃)₂", "note": "Direct.", "ωB97M-V": 113.1, "PBE0-D3(BJ)": 112.8, "r²SCAN-D4": 100.2, "LC-ωPBE-D3(BJ)": 117.1, "ωB97M-V in C-PCM": 104.8}]}, {"quantity": "the path's highest free energy above the separate reactants at 25 °C, in kJ/mol", "methods_and_checks": ["Each cluster is a free molecule, whose name gives the bond that breaks after a dash, or as atoms 1 and 2 of its SMILES, and one step's rate isn't a film's etch rate. The functionals' values are def2-TZVPD single points by PySCF 2.15.1, in SMD water unless another continuum is named, on B3LYP-D4's structures, which a learned potential proposed, and with B3LYP-D4's vibrations. Any CCSD(T) is Psi4 1.11's DLPNO, with MP2's correction to the basis limit and ωB97M-V's solvation. The separate reactants are the cluster alone, and the etchant with its waters, each at 1 mol/L but for water, which is pure. Every method's barrier is along the path whose top is the lowest found by ωB97M-V, though it may start from a minimum beside that path, and every method's highest free energy is on that same path, which needn't be the lowest by the other methods. These calculations missed their check against measurements. ωB97M-V's barriers are 13 kJ/mol (17%) off on average for molecules in water, and order 49 of 53 clearly different pairs rightly, but its differences are about as far off as the measured ones are large. Against films' etch rates it's 27 kJ/mol (30%) off for Si, Ge and their compounds, and 44 (54%) too low for metals' oxides. It orders only 24 of 35 clear pairs of films rightly, and wrongly makes nitride faster than silica in dilute HF, and Ge slower than Si in H₂O₂.", "Water's own path also runs in such a bath, so a barrier above water's doesn't mean that this etchant slows the step."], "members": [{"member": "Si(OH)₃–NH₂", "ωB97M-V": 75.8, "CCSD(T)": 79.9, "ωB97M-V in C-PCM": 69.6}, {"member": "Si(OH)₃–NHSiH₃", "ωB97M-V": 92.5, "PBE0-D3(BJ)": 91.6, "r²SCAN-D4": 82.5, "LC-ωPBE-D3(BJ)": 98.2, "ωB97M-V in C-PCM": 89.0}, {"member": "Si(OH)₃–N(SiH₃)₂", "ωB97M-V": 113.1, "PBE0-D3(BJ)": 112.8, "r²SCAN-D4": 100.2, "LC-ωPBE-D3(BJ)": 117.1, "ωB97M-V in C-PCM": 104.8}]}]}